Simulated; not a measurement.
{"reaction": "SiBr4 + HCl → SiBr3Cl + HBr", "what": "Protolysis in the gas: the Cl of HCl takes the place of Br on Si, and that leaves with its H.", "about": "One reaction of two uncharged molecules in the gas. The first is a precursor for atomic layer or chemical vapour deposition, a fragment of one or the product of its earlier exchanges, and the other a co-reactant, etchant, by-product or radical that it may meet. Such reactions run where doses overlap, and are only analogues of those on a surface. The reaction was listed by rule, so the same pair may react faster in another way, and its molecules may never have been made. Each is taken as a monomer, though some, such as BH3 and many of Al's, dimerise. Formulas show which atoms are joined, and no multiple bonds.", "method": {"program": "PySCF 2.15.1, in Gaussian basis sets with density fitting. Elements beyond Kr have scalar-relativistic core potentials, and lighter ones no relativity.", "search": "The learned potential OrbMol-v2 searched each molecule's shapes, conformers and spins. It sought the path from random guesses with the bonds half made, and by drawing the free molecules together, and followed each saddle down on both sides. Isomers of one complex are taken to interconvert freely.", "structures": "The lowest few forms of each molecule and the lowest path's saddles were relaxed in ωB97X-D3(BJ), in def2-TZVP with def2-SVP on C and H. So were that path's intermediates, and the reactants' complex and the deepest one where the potential binds them by over 34 kJ/mol, in one whole spin. That functional also gave the harmonic vibrations (by finite differences), the dipoles, the Mayer bond orders and the Hirshfeld charges, whose free atoms are spherical, spin-restricted Hartree–Fock ones.", "energies": "Single points on those structures in def2-TZVPD, with no counterpoise correction. ωB97M-V is the main method, and each molecule has the spin that is lowest in it. Open shells are unrestricted, and so is a singlet saddle, pair's complex or molecule with a partly filled d shell, where ωB97X-D3(BJ) finds that lower. Those states were tested for stability only in that functional, from which the others start. The d⁰ molecules of Cr, Ru and Os were tested too, unless a doubt says otherwise, but are taken as open shells only where all four functionals prefer that by 8 kJ/mol or more, since exact exchange favours it. Other singlet molecules are restricted and untested. r²SCAN has no exact exchange, and usually puts barriers too low. Spin–orbit coupling is left out, but for the levels of free O, OH and halogen atoms, which are from separate first-order PBE0 runs in our DFT code.", "CCSD(T)": "On restricted Hartree–Fock orbitals with a frozen core, in def2-TZVPP, plus MP2's change on going to def2-QZVPP. It isn't extrapolated to a complete basis. Transition metals' outer s and p shells, and the d shells of Ga to Br and In to I, are correlated in these valence bases with no counterpoise correction, which overbinds their saddles and complexes (by up to 26 kJ/mol, or 39%, in a few tests in MP2).", "thermal_terms": "Ideal gases at 1 bar, of rigid rotors with unscaled harmonic vibrations, each in one conformer. The entropy of modes under about 100 cm⁻¹ is damped by Grimme's formula. All the methods share these terms.", "rates": "Transition-state theory from the free reactants over each saddle, with Eckart's tunnelling. That is in series with their meeting, as hard spheres 5 Å across, and with the products' parting, by detailed balance with such a meeting (or for a single product, with its falling apart at kT/h). They're forward rates, in the limit of high pressure, with any complex in a steady state. An error of 10 kJ/mol changes one eightfold at 300 °C. The shared entropies' error can be tenfold too, and isn't in the spread."}, "known_errors": ["Against measurements on small molecules, ωB97M-V missed three of our five marks. Its reaction enthalpies are off by 7 kJ/mol on average (8%) in 27 cases with no transition metal, which passed, and by 20 (24%) in 14 with one, which missed. Its 16 rates of abstraction are off threefold on average, which passed. Its 12 other rates are off twentyfold, and their changes between like cases by 106%, which missed. The worst are its only two of transition metals: Ti(NMe2)4 with NH3 is ten million times too slow, for no known reason, and Fe(CO)4 with H2, which changes spin, 20,000 times too fast. Its 20 activation energies are off by 7 kJ/mol (42%), which missed. In that order CCSD(T), which lacks that Ti case, is off by 6%, 16%, elevenfold, eightfold and 21%. Four more cases have no calculated rate. Nearly all the rates are of silanes and germanes, and none is of Mo, W, Ru, Rh or Ir, nor of an exchange between centres, a silylation, an addition to an oxo or a transfer of O.", "In 47 random cases with a rate, most of them small, a separate search from other random starts gave one over ten times higher in 1 (2%), by 300,000 times, and over ten times lower in 2.", "DFT refines only the potential's lowest saddle for a stage, unless that fails. "], "molecules": {"SiBr4": {"spin": "singlet", "reacting_bonds": ["Si–Br 2.18 Å, order 1.26"], "charges_e": ["Si +0.25"], "dipole_D": 0.01, "symmetry_number": 12}, "HCl": {"spin": "singlet", "reacting_bonds": ["H–Cl 1.28 Å, order 0.99"], "dipole_D": 1.26, "symmetry_number": 1}, "SiBr3Cl": {"spin": "singlet", "reacting_bonds": ["Si–Cl 2.02 Å, order 1.26"], "charges_e": ["Si +0.28"], "dipole_D": 0.1, "symmetry_number": 3}, "HBr": {"spin": "singlet", "reacting_bonds": ["H–Br 1.42 Å, order 0.99"], "dipole_D": 0.95, "symmetry_number": 1}}, "reaction_enthalpy_at_298_K_kJ_mol": {"ωB97M-V": -6.5, "PW6B95-D3(BJ)": -4.9, "PBE0-D3(BJ)": -4.0, "r²SCAN-D4": -6.7, "CCSD(T)": -4.7, "range": "2.7 kJ/mol, of values near zero", "signs": "agree"}, "of_which_zero_point_kJ_mol": -0.4, "reaction_entropy_at_298_K_J_mol_K": 13.4, "ωB97M-V_reaction_free_energy_at_1_bar_kJ_mol": {"100 °C": -11.7, "200 °C": -13.3, "300 °C": -14.9, "400 °C": -16.5}, "paths": [{"whole_spin": "singlet", "tries": 192, "path": "The lowest found. A lower one may exist.", "stages": [{"saddle_between": "the reactants' complex and the products' complex, by descents in DFT", "imaginary_mode_cm-1": "416i", "enthalpy_over_the_free_reactants_at_298_K_kJ_mol": {"ωB97M-V": 164.8, "PW6B95-D3(BJ)": 155.7, "PBE0-D3(BJ)": 146.7, "r²SCAN-D4": 146.2, "CCSD(T)": 172.4, "range": "26.2 kJ/mol, 17% of their mean size", "signs": "agree"}, "of_which_zero_point_kJ_mol": -1.4, "entropy_at_298_K_J_mol_K": -130.4, "parting": ["Si–Br 2.51 Å, order 0.75", "H–Cl 1.41 Å, order 0.66"], "forming": ["Si–Cl 2.32 Å, order 0.70", "H–Br 1.86 Å, order 0.30"], "charge_on_the_first_reactants_atoms_e": -0.17, "structure_Å": "Br 0.00 0.00 0.00; Si -0.71 -1.23 -1.68; Br 1.17 -1.15 -2.93; Br -2.63 -2.03 -0.29; Br -2.10 -0.41 -3.16; Cl -0.37 -3.53 -1.62; H -1.55 -3.44 -0.84"}]}], "rates": {"°C": [100, 200, 300, 400], "log10_rate_constant_cm3_per_molecule_and_s": {"ωB97M-V": [-36.3, -31.2, -27.9, -25.6], "PW6B95-D3(BJ)": [-35.0, -30.2, -27.1, -24.9], "PBE0-D3(BJ)": [-33.7, -29.2, -26.3, -24.2], "r²SCAN-D4": [-33.7, -29.2, -26.2, -24.1], "CCSD(T)": [-37.3, -32.1, -28.6, -26.2], "range": [3.6, 2.9, 2.4, 2.1]}, "ωB97M-V_log10_chance_per_collision": [-26.8, -21.9, -18.6, -16.3], "ωB97M-V_limited_at_300_°C_by": "a saddle", "ωB97M-V_tunnelling_factor_at_the_highest_saddle": [1.1, 1.1, 1.0, 1.0]}, "run_times": ["search over shapes, conformers and spins, with the learned potential OrbMol-v2, 4 runs (2 to 5 atoms): 10 to 17 s each on 4 vCPUs (AMD EPYC).", "ωB97X-D3(BJ) relaxations and vibrations, and single points in four functionals, in PySCF, 2 runs (5 atoms): 250 to 312 s each on 8 vCPUs (AMD EPYC).", "ωB97X-D3(BJ) relaxations and vibrations, and single points in four functionals, in PySCF, 2 runs (2 atoms): 8 to 10 s each on 4 vCPUs (AMD EPYC).", "search for a reaction's path, with the learned potential OrbMol-v2, 2 runs (7 atoms): 129 to 153 s each on 16 vCPUs (AMD EPYC, Intel Xeon).", "ωB97X-D3(BJ) saddle search and vibrations, and single points in four functionals, in PySCF (7 atoms): 3,092 s on 8 vCPUs (AMD EPYC).", "CCSD(T) in a triple-zeta basis, and MP2 in that and a quadruple-zeta one, in PySCF, 3 runs (5 to 7 atoms): 273 to 1,365 s each on 16 vCPUs (AMD EPYC, Intel Xeon).", "CCSD(T) in a triple-zeta basis, and MP2 in that and a quadruple-zeta one, in PySCF, 2 runs (2 atoms): 4 to 6 s each on 4 vCPUs (AMD EPYC)."]}